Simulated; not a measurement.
{"series": "V at the grain boundaries of Cu (fcc)", "what_changes": "the boundary", "about": "These values are gathered from the members' own records, and the series may have further members that aren't given here. A pair of members is compared in the methods that have both. The methods disagree on it if two put it in opposite orders, each by more than any stated margin, and it's otherwise too close to tell if one is within that margin. Signs are counted likewise. A percentage is null where the mean size is within the margin. Agreement between methods doesn't show that they're right.", "quantities": [{"quantity": "segregation energy, in eV: the guest's lowest form at the boundary less its lowest in the bulk, so negative where it's bound", "methods_and_checks": ["r²SCAN relaxations, from a learned potential's search, with the other methods as single points on those structures, scaled to their own lattices. They're at 0 K, with one guest in a small periodic cell. In our tests on 14 cases in metals, twice the area moved the lowest segregation energy by 0.04 eV on average (6% of the mean size, and at most 0.20 eV), and the change in the work of separation by 0.05 eV on average (5% of the mean size, and at most 0.39 eV). Harder searches on other potentials found a form over 0.05 eV lower, in the bulk or at the boundary, in none of 40 random cases, and on the faces in 1 of 40. This sort missed its lab check, of segregation energies in metals. Differences between guests' enthalpies in one metal were off by 0.43 eV, or 139% of their measured size. The median of three of our higher-energy boundaries stood for a polycrystal. Ours is the lowest site's energy at 0 K, while a measurement is made hot, and averages over many sites."], "members": [{"member": "Σ3 (111)[1-10] symmetric tilt boundary", "r²SCAN": 0.02, "PBEsol": 0.01, "RPBE": 0.01}, {"member": "Σ11 (113)[1-10] symmetric tilt boundary", "r²SCAN": -0.1, "PBEsol": -0.08, "RPBE": -0.07}, {"member": "Σ3 (112)[1-10] symmetric tilt boundary", "r²SCAN": -0.17, "PBEsol": -0.09, "RPBE": -0.11}, {"member": "Σ5 (310)[001] symmetric tilt boundary", "r²SCAN": -0.65, "PBEsol": -0.52, "RPBE": -0.46}, {"member": "Σ5 (210)[001] symmetric tilt boundary", "r²SCAN": -0.29, "PBEsol": -0.19, "RPBE": -0.17}], "agreement": {"margin": 0.05, "all methods": {"on_each_member's_sign": {"agree": 4, "disagree": 0, "too_close_to_tell": 1}, "on_each_pair's_order": {"agree": 9, "disagree": 0, "too_close_to_tell": 1}}, "PBEsol against r²SCAN": {"on_each_member's_sign": {"agree": 4, "disagree": 0, "too_close_to_tell": 1}, "on_each_pair's_order": {"agree": 9, "disagree": 0, "too_close_to_tell": 1}, "mean_difference": 0.064, "mean_absolute_difference_as_percent_of_the_mean_size": 27.6, "mean_absolute_difference_in_changes_between_members_as_percent_of_their_mean_size": 23.5}, "RPBE against r²SCAN": {"on_each_member's_sign": {"agree": 4, "disagree": 0, "too_close_to_tell": 1}, "on_each_pair's_order": {"agree": 9, "disagree": 0, "too_close_to_tell": 1}, "mean_difference": 0.078, "mean_absolute_difference_as_percent_of_the_mean_size": 33.3, "mean_absolute_difference_in_changes_between_members_as_percent_of_their_mean_size": 32.0}}}, {"quantity": "change in the ideal work of separation, in eV for each guest, when the boundary is parted into two free faces, with the guest in its lowest form on or just under either face", "methods_and_checks": ["r²SCAN relaxations, from a learned potential's search, with the other methods as single points on those structures, scaled to their own lattices. They're at 0 K, with one guest in a small periodic cell. In our tests on 14 cases in metals, twice the area moved the lowest segregation energy by 0.04 eV on average (6% of the mean size, and at most 0.20 eV), and the change in the work of separation by 0.05 eV on average (5% of the mean size, and at most 0.39 eV). Harder searches on other potentials found a form over 0.05 eV lower, in the bulk or at the boundary, in none of 40 random cases, and on the faces in 1 of 40. This sort passed its lab check, of the sign of a guest's effect on cohesion in metals. Most of those measurements are loose, and the size of the change is unchecked."], "members": [{"member": "Σ3 (111)[1-10] symmetric tilt boundary", "r²SCAN": -0.03, "PBEsol": -0.01, "RPBE": -0.02}, {"member": "Σ11 (113)[1-10] symmetric tilt boundary", "r²SCAN": 0.01, "PBEsol": -0.06, "RPBE": -0.04}, {"member": "Σ3 (112)[1-10] symmetric tilt boundary", "r²SCAN": 0.11, "PBEsol": 0.02, "RPBE": 0.04}, {"member": "Σ5 (310)[001] symmetric tilt boundary", "r²SCAN": 0.51, "PBEsol": 0.31, "RPBE": 0.3}, {"member": "Σ5 (210)[001] symmetric tilt boundary", "r²SCAN": 0.07, "PBEsol": -0.09, "RPBE": -0.04}], "agreement": {"margin": 0.05, "all methods": {"on_each_member's_sign": {"agree": 1, "disagree": 1, "too_close_to_tell": 3}, "on_each_pair's_order": {"agree": 5, "disagree": 1, "too_close_to_tell": 4}}, "PBEsol against r²SCAN": {"on_each_member's_sign": {"agree": 1, "disagree": 1, "too_close_to_tell": 3}, "on_each_pair's_order": {"agree": 5, "disagree": 1, "too_close_to_tell": 4}, "mean_difference": -0.1, "mean_absolute_difference_as_percent_of_the_mean_size": 74.0, "mean_absolute_difference_in_changes_between_members_as_percent_of_their_mean_size": 44.9}, "RPBE against r²SCAN": {"on_each_member's_sign": {"agree": 1, "disagree": 0, "too_close_to_tell": 4}, "on_each_pair's_order": {"agree": 6, "disagree": 0, "too_close_to_tell": 4}, "mean_difference": -0.086, "mean_absolute_difference_as_percent_of_the_mean_size": 61.6, "mean_absolute_difference_in_changes_between_members_as_percent_of_their_mean_size": 42.4}}}]}